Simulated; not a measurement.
{"property": "nucleation of a metal on a surface: a small cluster, flat against heaped", "metal": "In", "atoms": 5, "substrate": "monolayer h-BN", "series": ["In clusters on monolayer h-BN, by the number of atoms", "Clusters of 5 atoms on monolayer h-BN, by the metal", "Clusters of 5 In atoms, by the substrate"], "slab": "It's one free-standing layer. Its cell has 50 atoms.", "method": "Plane-wave PAW DFT, with a dipole correction, a 2×2 k-mesh and 0.03 eV of Gaussian smearing, from which the energies are extrapolated to none. r²SCAN+rVV10 (cutoff 510 eV) chose the structures. PBEsol (510 eV) and rev-vdW-DF2 (510 eV) relaxed those again wherever they give a value, with no wider search. Each of these has its own lattice constant. In the DFT code each final energy had a search for lower electronic states with collinear spins, which doesn't try every magnetic order. There is no spin–orbit, zero-point or thermal term, and no vibrations were calculated. The free atom is in each method's lowest state, which needn't be the real atom's.", "search": "The learned potentials PET-MAD-S v1.6.0 and PET-OMat-S v1.0.0 (with D3) and a third one relaxed 470 random, grown and altered starts, and any that split or came within 4.3 Å of its periodic image was dropped. r²SCAN+rVV10 at 450 eV on a 1×1 k-mesh shifted off Γ began to relax 18 of their low structures, and went on with 8, of which 4 had the full settings. A potential also chose some of the relaxations' steps, but every structure here ends on DFT's own forces (at most 0.06 eV/Å, or 0.08 in the other relaxed methods).", "definitions": "A cluster is heaped if an atom sits on top of others, or stands over 1.2 Å above one and clearly further from the slab, so an upright one counts. Any other is called flat, and can be tilted, puckered or even three-dimensional. Either may be a saddle. One under which a bond of the slab has parted counts apart, as reacted. Reactions, alloying and defects weren't searched for. But for their difference, the energies are of the lower of flat and heaped, and a positive binding is a gain.", "known_errors": "This method missed our own marks against measurements. In r²SCAN+rVV10, dimers' binding on metals had a median error of 47% (0.09 eV; always guessing the measured median gives 34%), too strong in 6 of 14, with the right sign in 10 of 11 changes over 0.1 eV. Lone atoms' binding, nearly all on metals, had a median error of 26% (0.53 eV; always guessing the measured median gives 15%), too strong in 21 of 26, with the right sign in 48 of 62 changes over 0.1 eV. Whether the flat cluster of six is the lower gave the observed wetting in 50 of 59 pairs, and wrongly said 'wets' in 9 and 'does not wet' in 0, while guessing that metals alone are wetted gets 50. No nitride, silica or passivated face was among these. A search of twice the effort from another seed, on 25 random pairs of this sort, ended over 0.1 eV lower for 8 of 129 structures and as much higher for 1 (by at most 1.2 eV, or 11% of that one's binding against free atoms). It found 6 forms that the first hadn't, and missed 3. With a denser mesh (and a metal one layer thicker) or a wider sheet, the binding per atom of 12 clusters of four against free atoms moved by at most 0.09 eV (2%). Heaped less flat moved by at most 0.11 eV (10% of its mean size), but for one case whose new search missed the lowest heap, by 2.0 eV.", "energies_eV": {"heaped less flat, for the whole cluster (positive if flat is lower)": {"r²SCAN+rVV10": 0.0, "PBEsol": -0.01, "rev-vdW-DF2": 0.03}, "binding per atom, against lone adatoms": {"r²SCAN+rVV10": 1.23, "PBEsol": 1.35, "rev-vdW-DF2": 1.17}, "binding of the last atom, against a lone adatom": {"r²SCAN+rVV10": 1.59, "PBEsol": 1.83, "rev-vdW-DF2": 1.52}, "binding per atom, against free atoms": {"r²SCAN+rVV10": 1.55, "PBEsol": 1.57, "rev-vdW-DF2": 1.46}, "binding against two clusters, of 3 and 2 atoms": {"r²SCAN+rVV10": 2.15, "PBEsol": 2.49, "rev-vdW-DF2": 2.08}}, "agreement_on_the_sign": {"heaped less flat, for the whole cluster (positive if flat is lower)": "too close to tell, as a value is within 0.05 eV of zero", "binding per atom, against lone adatoms": "all 3 methods agree"}, "structures_in_r²SCAN+rVV10": {"surface_cell_ang": [[12.5, 0.0], [6.25, 10.82]], "flat": {"shape": "planar", "raised_atoms": 0, "distances_between_neighbours_ang": [2.79, 2.82, 2.9, 2.91, 2.92, 3.09, 3.36], "each_atom's_nearest_in_the_slab_ang": ["N 3.94", "N 3.49", "N 3.83", "N 3.69", "N 3.46"], "heights_over_the_clean_slab's_highest_atom_but_H_ang": [3.82, 3.44, 3.76, 3.57, 3.41], "largest_move_of_a_slab_atom_but_H_ang": 0.09, "bader_charge_e": 0.13, "atoms'_Hirshfeld_moments_muB": [0.4, 0.3, 0.0, 0.1, 0.2], "moment_of_the_cell_muB": 1.0, "highest_filled_and_lowest_empty_level_on_the_mesh_from_the_vacuum_eV": [-4.36, -3.8], "binding_within_the_cluster_lifted_off_and_frozen_eV": 7.0, "binding_of_that_frozen_cluster_to_the_slab_eV": 0.77, "distance_to_its_periodic_image_ang": 6.9, "atoms_from_its_middle_ang": ["In -0.98 0.71 0.22", "In -2.24 -1.78 -0.16", "In 1.90 0.24 0.16", "In 0.64 -2.23 -0.03", "In 0.68 3.06 -0.19"], "nearest_slab_atoms_ang": ["N 0.56 2.57 -3.62", "N -1.94 -1.75 -3.64", "B 0.56 4.02 -3.60", "B -3.19 -2.48 -3.61", "N 0.56 -1.76 -3.69", "B -1.94 -0.31 -3.65", "B 1.81 1.85 -3.62", "B 1.81 -2.48 -3.65", "N 1.81 0.41 -3.66", "B -0.69 -2.48 -3.65", "B -0.69 1.85 -3.64", "N -0.69 0.41 -3.69", "N 1.81 4.74 -3.59"]}, "heaped": {"shape": "three-dimensional", "raised_atoms": 1, "distances_between_neighbours_ang": [2.83, 2.83, 2.96, 2.96, 2.96, 3.37, 3.38, 3.57], "each_atom's_nearest_in_the_slab_ang": ["N 3.44", "N 3.45", "N 3.62", "N 3.34", "B 5.53"], "heights_over_the_clean_slab's_highest_atom_but_H_ang": [3.35, 3.43, 3.4, 3.35, 5.47], "largest_move_of_a_slab_atom_but_H_ang": 0.04, "bader_charge_e": 0.1, "atoms'_Hirshfeld_moments_muB": [0.0, 0.2, 0.2, 0.0, 0.5], "moment_of_the_cell_muB": 1.0, "highest_filled_and_lowest_empty_level_on_the_mesh_from_the_vacuum_eV": [-4.22, -3.46], "binding_within_the_cluster_lifted_off_and_frozen_eV": 6.98, "binding_of_that_frozen_cluster_to_the_slab_eV": 0.79, "distance_to_its_periodic_image_ang": 8.2, "atoms_from_its_middle_ang": ["In 1.13 -1.86 -0.45", "In 2.02 0.96 -0.37", "In -1.48 1.64 -0.40", "In -1.77 -1.30 -0.45", "In 0.10 0.55 1.67"], "nearest_slab_atoms_ang": ["N -1.71 -1.11 -3.78", "N 0.79 -1.11 -3.79", "N 2.04 1.05 -3.82", "B 2.04 -1.84 -3.81", "B -2.97 -1.84 -3.78", "N -0.46 1.05 -3.83", "B -0.46 -1.84 -3.79", "B -1.72 0.33 -3.82", "B -0.46 2.50 -3.83", "B 0.79 0.33 -3.81", "B 3.29 0.33 -3.81", "N 2.04 -3.28 -3.82", "B 2.04 2.50 -3.81", "N -1.71 3.21 -3.83", "N -2.96 1.05 -3.84", "B -2.96 2.49 -3.83"]}}, "lone_adatom": {"binding_against_the_free_atom_eV": {"r²SCAN+rVV10": 0.32, "PBEsol": 0.22, "rev-vdW-DF2": 0.29}, "in_r²SCAN+rVV10": {"each_atom's_nearest_in_the_slab_ang": ["N 2.98, B 3.27, B 3.30"], "heights_over_the_clean_slab's_highest_atom_but_H_ang": [3.03], "largest_move_of_a_slab_atom_but_H_ang": 0.06, "bader_charge_e": 0.06, "atoms'_Hirshfeld_moments_muB": [0.8], "moment_of_the_cell_muB": 1.0, "highest_filled_and_lowest_empty_level_on_the_mesh_from_the_vacuum_eV": [-2.99, -2.44]}}, "free_atom's_unpaired_electrons": {"r²SCAN+rVV10": 1.0, "PBEsol": 1.0, "rev-vdW-DF2": 1.0, "HSE06+D3(BJ)": 1.0}, "clean_slab_in_r²SCAN+rVV10": {"band_edges_from_the_vacuum_on_a_3x3_mesh_through_Gamma_eV": [-6.04, -0.84]}, "other_runs": "Those of the lone adatom, the clean slab and the other references are in this pair's record of two atoms, and each smaller cluster's in its own.", "run_times": ["relaxations with a learned potential, and not DFT, 5 runs (55 atoms): 2 to 8 s each on one shared H100.", "search for a cluster's structures on the learned potential PET-MAD-S v1.6.0 (55 atoms): 233 s on 8 vCPUs (AMD EPYC).", "search for a cluster's structures on the learned potential PET-OMat-S v1.0.0 (55 atoms): 258 s on 8 vCPUs (AMD EPYC).", "r²SCAN+rVV10 points of a first look at a cluster, in the DFT code, 6 runs (55 atoms): 27 to 192 s each on 8 vCPUs (AMD EPYC, Intel Xeon).", "r²SCAN+rVV10 points of a first look at a cluster (first steps chosen on PET-MAD-S v1.6.0, corrected to them), in the DFT code, 6 runs (55 atoms): 86 to 196 s each on 8 vCPUs (AMD EPYC, Intel Xeon).", "r²SCAN+rVV10 points of a first look at a cluster (first steps chosen on PET-OMat-S v1.0.0, corrected to them), in the DFT code, 6 runs (55 atoms): 73 to 138 s each on 8 vCPUs (AMD EPYC, AMD EPYC 9755, Intel Xeon).", "r²SCAN+rVV10 points that relax a cluster (first steps chosen on PET-OMat-S v1.0.0, corrected to them), in the DFT code, 4 runs (55 atoms): 150 to 219 s each on 8 vCPUs (AMD EPYC, AMD EPYC 9755).", "r²SCAN+rVV10 points that relax a cluster (first steps chosen on PET-MAD-S v1.6.0, corrected to them), in the DFT code, 3 runs (55 atoms): 67 to 89 s each on 8 vCPUs (AMD EPYC, Intel Xeon).", "r²SCAN+rVV10 points that relax a cluster, with the search for lower states (first steps chosen on PET-OMat-S v1.0.0, corrected to them), in the DFT code, 2 runs (55 atoms): 460 to 717 s each on 16 vCPUs (AMD EPYC 9755, Intel Xeon).", "r²SCAN+rVV10 points that relax a cluster, with the search for lower states (first steps chosen on PET-MAD-S v1.6.0, corrected to them), in the DFT code, 2 runs (55 atoms): 226 to 288 s each on 16 vCPUs (Intel Xeon, Intel Xeon 6975P-C).", "PBEsol points that relax a cluster, with the search for lower states (first steps chosen on PET-OMat-S v1.0.0, corrected to them), in the DFT code (55 atoms): 188 s on 16 vCPUs (Intel Xeon 6975P-C).", "rev-vdW-DF2 points that relax a cluster, with the search for lower states (first steps chosen on PET-OMat-S v1.0.0, corrected to them), in the DFT code (55 atoms): 557 s on 16 vCPUs (Intel Xeon).", "r²SCAN+rVV10 single points of a cluster lifted off its slab, with the search for lower states, in the DFT code, 2 runs (5 atoms): 90 to 113 s each on 8 vCPUs (AMD EPYC 9755).", "PBEsol points that relax a cluster, with the search for lower states (first steps chosen on PET-MAD-S v1.6.0, corrected to them), in the DFT code (55 atoms): 91 s on 16 vCPUs (Intel Xeon 6975P-C).", "rev-vdW-DF2 points that relax a cluster, with the search for lower states (first steps chosen on PET-MAD-S v1.6.0, corrected to them), in the DFT code (55 atoms): 160 s on 16 vCPUs (Intel Xeon)."]}